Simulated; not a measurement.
{"reaction": "MoF5 + SiCl2 → Mo(SiCl2F)F4", "what": "Insertion in the gas: SiCl2 inserts into the Mo–F bond.", "about": "One reaction of two uncharged molecules in the gas. The first is a precursor for atomic layer or chemical vapour deposition, a fragment of one or the product of its earlier exchanges, and the other a co-reactant, etchant, by-product or radical that it may meet. Such reactions run where doses overlap, and are only analogues of those on a surface. The reaction was listed by rule, so the same pair may react faster in another way, and its molecules may never have been made. Each is taken as a monomer, though some, such as BH3 and many of Al's, dimerise. Formulas show which atoms are joined, and no multiple bonds.", "method": {"program": "PySCF 2.15.1, in Gaussian basis sets with density fitting. Elements beyond Kr have scalar-relativistic core potentials, and lighter ones no relativity.", "search": "The learned potential OrbMol-v2 searched each molecule's shapes, conformers and spins. It sought the path from random guesses with the bonds half made, and by drawing the free molecules together, and followed each saddle down on both sides. Isomers of one complex are taken to interconvert freely.", "structures": "The lowest few forms of each molecule and the lowest path's saddles were relaxed in ωB97X-D3(BJ), in def2-TZVP with def2-SVP on C and H. So were that path's intermediates, and the reactants' complex and the deepest one where the potential binds them by over 34 kJ/mol, in one whole spin. That functional also gave the harmonic vibrations (by finite differences), the dipoles, the Mayer bond orders and the Hirshfeld charges, whose free atoms are spherical, spin-restricted Hartree–Fock ones.", "energies": "Single points on those structures in def2-TZVPD, with no counterpoise correction. ωB97M-V is the main method, and each molecule has the spin that is lowest in it. Open shells are unrestricted, and so is a singlet saddle, pair's complex or molecule with a partly filled d shell, where ωB97X-D3(BJ) finds that lower. Those states were tested for stability only in that functional, from which the others start. The d⁰ molecules of Cr, Ru and Os were tested too, unless a doubt says otherwise, but are taken as open shells only where all four functionals prefer that by 8 kJ/mol or more, since exact exchange favours it. Other singlet molecules are restricted and untested. r²SCAN has no exact exchange, and usually puts barriers too low. Spin–orbit coupling is left out, but for the levels of free O, OH and halogen atoms, which are from separate first-order PBE0 runs in our DFT code.", "CCSD(T)": "On restricted Hartree–Fock orbitals with a frozen core, in def2-TZVPP, plus MP2's change on going to def2-QZVPP. It isn't extrapolated to a complete basis. Transition metals' outer s and p shells, and the d shells of Ga to Br and In to I, are correlated in these valence bases with no counterpoise correction, which overbinds their saddles and complexes (by up to 26 kJ/mol, or 39%, in a few tests in MP2).", "thermal_terms": "Ideal gases at 1 bar, of rigid rotors with unscaled harmonic vibrations, each in one conformer. The entropy of modes under about 100 cm⁻¹ is damped by Grimme's formula. All the methods share these terms.", "rates": "Transition-state theory from the free reactants over each saddle, with Eckart's tunnelling. That is in series with their meeting, as hard spheres 5 Å across, and with the products' parting, by detailed balance with such a meeting (or for a single product, with its falling apart at kT/h). They're forward rates, in the limit of high pressure, with any complex in a steady state. An error of 10 kJ/mol changes one eightfold at 300 °C. The shared entropies' error can be tenfold too, and isn't in the spread."}, "known_errors": ["Against measurements on small molecules, ωB97M-V missed three of our five marks. Its reaction enthalpies are off by 7 kJ/mol on average (8%) in 27 cases with no transition metal, which passed, and by 20 (24%) in 14 with one, which missed. Its 16 rates of abstraction are off threefold on average, which passed. Its 12 other rates are off twentyfold, and their changes between like cases by 106%, which missed. The worst are its only two of transition metals: Ti(NMe2)4 with NH3 is ten million times too slow, for no known reason, and Fe(CO)4 with H2, which changes spin, 20,000 times too fast. Its 20 activation energies are off by 7 kJ/mol (42%), which missed. In that order CCSD(T), which lacks that Ti case, is off by 6%, 16%, elevenfold, eightfold and 21%. Four more cases have no calculated rate. Nearly all the rates are of silanes and germanes, and none is of Mo, W, Ru, Rh or Ir, nor of an exchange between centres, a silylation, an addition to an oxo or a transfer of O.", "In 47 random cases with a rate, most of them small, a separate search from other random starts gave one over ten times higher in 1 (2%), by 300,000 times, and over ten times lower in 2.", "DFT refines only the potential's lowest saddle for a stage, unless that fails. "], "molecules": {"MoF5": {"spin": "doublet", "reacting_bonds": ["Mo–F 1.81 Å, order 0.96"], "charges_e": ["Mo +1.08"], "dipole_D": 0.73, "symmetry_number": 2}, "SiCl2": {"spin": "singlet", "dipole_D": 0.89, "symmetry_number": 2}, "Mo(SiCl2F)F4": {"spin": "doublet", "reacting_bonds": ["Mo–Si 2.50 Å, order 0.95", "Si–F 1.58 Å, order 1.21"], "charges_e": ["Mo +0.84", "Si +0.31"], "dipole_D": 0.65, "symmetry_number": 1}}, "the_parted_bond_in_the_product": "Mo–F 3.45 Å, order 0.00", "reaction_enthalpy_at_298_K_kJ_mol": {"ωB97M-V": -194.2, "PW6B95-D3(BJ)": -199.2, "PBE0-D3(BJ)": -206.6, "r²SCAN-D4": -205.9, "CCSD(T)": -207.6, "range": "13.4 kJ/mol, 7% of their mean size", "signs": "agree"}, "of_which_zero_point_kJ_mol": 7.2, "reaction_entropy_at_298_K_J_mol_K": -168.1, "ωB97M-V_reaction_free_energy_at_1_bar_kJ_mol": {"100 °C": -130.7, "200 °C": -113.1, "300 °C": -95.5, "400 °C": -77.9}, "paths": [{"whole_spin": "doublet", "tries": 64, "path": "The lowest found. A lower one may exist.", "stages": [{"no_barrier": "On the potential the free reactants can fall together into the product with no barrier. ωB97X-D3(BJ) single points at 23 places on that approach, from +7 to -224 kJ/mol over those molecules in their lowest spins, show none over 4 kJ/mol, though one between two of them wouldn't show, and that functional and basis tend to bind more than ωB97M-V does."}], "lowest_complexes_found": [{"what": "the reactants' complex", "enthalpy_over_the_free_reactants_at_298_K_kJ_mol": {"ωB97M-V": -94.0, "PW6B95-D3(BJ)": -95.3, "PBE0-D3(BJ)": -90.0, "r²SCAN-D4": -96.4, "range": "6.4 kJ/mol, 7% of their mean size", "signs": "agree"}, "entropy_at_298_K_J_mol_K": -173.5, "parting": ["Mo–F 2.14 Å, order 0.31"], "forming": ["Mo–Si 3.28 Å, order 0.04", "Si–F 1.78 Å, order 0.65"], "other_bonds_between_the_two": ["Mo–Cl 2.41 Å, order 0.77"], "charge_on_the_first_reactants_atoms_e": 0.01, "spin_on_them": 0.95}]}], "rates": {"no_saddle": "The methods enter only by the reaction's free energy, so their agreement says nothing of the rate's error.", "°C": [100, 200, 300, 400], "log10_rate_constant_cm3_per_molecule_and_s": {"hard spheres": [-9.6, -9.5, -9.5, -9.4]}, "ωB97M-V_log10_chance_per_collision": [0.0, 0.0, 0.0, 0.0], "ωB97M-V_limited_at_300_°C_by": "the reactants' meeting, so this is only a ceiling, and the need to line up can make the real rate far lower"}, "doubts": ["A single product has to lose its energy in collisions, so at a reactor's low pressure the rate can be far lower, or the product may fall apart in another way."], "run_times": ["search over shapes, conformers and spins, with the learned potential OrbMol-v2, 3 runs (3 to 9 atoms): 10 to 33 s each on 4 vCPUs (AMD EPYC).", "ωB97X-D3(BJ) relaxations and vibrations, and single points in four functionals, in PySCF, 2 runs (6 to 9 atoms): 1,001 to 2,521 s each on 16 vCPUs (AMD EPYC).", "ωB97X-D3(BJ) relaxations and vibrations, and single points in four functionals, in PySCF (3 atoms): 74 s on 4 vCPUs (AMD EPYC).", "search for a reaction's path, with the learned potential OrbMol-v2 (9 atoms): 125 s on 16 vCPUs (AMD EPYC).", "ωB97X-D3(BJ) single points along a path, in PySCF (9 atoms): 1,201 s on 16 vCPUs (AMD EPYC).", "ωB97X-D3(BJ) relaxation of a complex, its vibrations, and single points in four functionals, in PySCF (9 atoms): 1,031 s on 16 vCPUs (AMD EPYC).", "CCSD(T) in a triple-zeta basis, and MP2 in that and a quadruple-zeta one, in PySCF (6 atoms): 2,412 s on 16 vCPUs (AMD EPYC).", "CCSD(T) in a triple-zeta basis, and MP2 in that and a quadruple-zeta one, in PySCF (3 atoms): 32 s on 4 vCPUs (AMD EPYC).", "CCSD(T) in a triple-zeta basis, and MP2 in that and a quadruple-zeta one, in PySCF (9 atoms): 9,329 s on 32 vCPUs (AMD EPYC)."]}